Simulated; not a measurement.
{"series": "Ordered monolayers: R = octyl; bare hexagonal La₂O₃(0001); 3.74 molecules per nm²", "what_changes": "the head", "about": "These values are gathered from the members' own records, and the series may have further members that aren't given here. A pair of members is compared in the methods that have both. The methods disagree on it if two put it in opposite orders, each by more than any stated margin, and it's otherwise too close to tell if one is within that margin. Signs are counted likewise. A percentage is null where the mean size is within the margin. Agreement between methods doesn't show that they're right.", "quantities": [{"quantity": "the energy of the equation, per molecule, in eV", "methods_and_checks": ["Plane-wave PAW DFT in VASP 6.6.1, at 0 K with no vibrations. rev-vdW-DF2 relaxed the structures, and r²SCAN+rVV10, optB88-vdW and BEEF-vdW are single points on those. These calculations missed our marks against measured monolayers, as their changes of work function are off by 69 to 87%, mostly too negative, and their energies are unchecked. A second, harder search of 55 random layers found a packing over 0.1 eV lower for 3 of them, by up to 0.3 eV (16%). It moved their changes of work function, which depend strongly on the packing, by about 0.14 eV (12%) on average, and by up to 1.6 eV."], "members": [{"member": "R–COOH → RCOO* + H*", "note": "One of the face's O has moved by 1.1 Å under the layer, and the values include that change of the face.", "rev-vdW-DF2": -2.49, "r²SCAN+rVV10": -2.77, "optB88-vdW": -2.89, "BEEF-vdW": -2.0}, {"member": "R–NH₂ → RNH₂*", "rev-vdW-DF2": -1.29, "r²SCAN+rVV10": -1.36, "optB88-vdW": -1.62, "BEEF-vdW": -0.92}, {"member": "R–OH → RO* + H*", "note": "One of the face's O has moved by 1.1 Å under the layer, and the values include that change of the face.", "rev-vdW-DF2": -1.76, "r²SCAN+rVV10": -1.99, "optB88-vdW": -2.09, "BEEF-vdW": -1.27}, {"member": "R–PO(OH)₂ → RPO₃H* + H*", "note": "Protons moved as it relaxed. In each cell the molecules have given 4 to the face, where by the equation they give 2. The values are of the relaxed structure. One of the face's La has moved by 1.6 Å under the layer, and the values include that change of the face.", "rev-vdW-DF2": -4.07, "r²SCAN+rVV10": -4.4, "optB88-vdW": -4.49, "BEEF-vdW": -3.66}, {"member": "R–SH → RS* + H*", "note": "One of the face's O has moved by 2.4 Å under the layer, and the values include that change of the face.", "rev-vdW-DF2": -1.91, "r²SCAN+rVV10": -2.12, "optB88-vdW": -2.2, "BEEF-vdW": -1.57}, {"member": "R–SO₃H → RSO₃* + H*", "note": "One of the face's O has moved by 2.4 Å under the layer, and the values include that change of the face.", "rev-vdW-DF2": -3.36, "r²SCAN+rVV10": -3.63, "optB88-vdW": -3.77, "BEEF-vdW": -3.05}], "agreement": {"margin": 0.1, "all methods": {"on_each_member's_sign": {"agree": 6, "disagree": 0}, "on_each_pair's_order": {"agree": 15, "disagree": 0}}, "r²SCAN+rVV10 against rev-vdW-DF2": {"on_each_member's_sign": {"agree": 6, "disagree": 0}, "on_each_pair's_order": {"agree": 15, "disagree": 0}, "mean_difference": -0.232, "mean_absolute_difference_as_percent_of_the_mean_size": 9.3, "mean_absolute_difference_in_changes_between_members_as_percent_of_their_mean_size": 8.0}, "optB88-vdW against rev-vdW-DF2": {"on_each_member's_sign": {"agree": 6, "disagree": 0}, "on_each_pair's_order": {"agree": 15, "disagree": 0}, "mean_difference": -0.363, "mean_absolute_difference_as_percent_of_the_mean_size": 14.7, "mean_absolute_difference_in_changes_between_members_as_percent_of_their_mean_size": 5.0}, "BEEF-vdW against rev-vdW-DF2": {"on_each_member's_sign": {"agree": 6, "disagree": 0}, "on_each_pair's_order": {"agree": 15, "disagree": 0}, "mean_difference": 0.402, "mean_absolute_difference_as_percent_of_the_mean_size": 16.2, "mean_absolute_difference_in_changes_between_members_as_percent_of_their_mean_size": 7.2}}}, {"quantity": "the change of work function, in eV", "methods_and_checks": ["Plane-wave PAW DFT in VASP 6.6.1, at 0 K with no vibrations. rev-vdW-DF2 relaxed the structures, and r²SCAN+rVV10, optB88-vdW and BEEF-vdW are single points on those. These calculations missed our marks against measured monolayers, as their changes of work function are off by 69 to 87%, mostly too negative, and their energies are unchecked. A second, harder search of 55 random layers found a packing over 0.1 eV lower for 3 of them, by up to 0.3 eV (16%). It moved their changes of work function, which depend strongly on the packing, by about 0.14 eV (12%) on average, and by up to 1.6 eV."], "members": [{"member": "R–COOH → RCOO* + H*", "note": "One of the face's O has moved by 1.1 Å under the layer, and the values include that change of the face.", "rev-vdW-DF2": -0.96, "r²SCAN+rVV10": -0.92, "optB88-vdW": -0.95, "BEEF-vdW": -0.84}, {"member": "R–NH₂ → RNH₂*", "rev-vdW-DF2": -1.15, "r²SCAN+rVV10": -1.12, "optB88-vdW": -1.15, "BEEF-vdW": -1.15}, {"member": "R–OH → RO* + H*", "note": "One of the face's O has moved by 1.1 Å under the layer, and the values include that change of the face.", "rev-vdW-DF2": -1.32, "r²SCAN+rVV10": -1.26, "optB88-vdW": -1.31, "BEEF-vdW": -1.22}, {"member": "R–PO(OH)₂ → RPO₃H* + H*", "note": "Protons moved as it relaxed. In each cell the molecules have given 4 to the face, where by the equation they give 2. The values are of the relaxed structure. One of the face's La has moved by 1.6 Å under the layer, and the values include that change of the face.", "rev-vdW-DF2": -0.81, "r²SCAN+rVV10": -0.73, "optB88-vdW": -0.8, "BEEF-vdW": -0.68}, {"member": "R–SH → RS* + H*", "note": "One of the face's O has moved by 2.4 Å under the layer, and the values include that change of the face.", "rev-vdW-DF2": -0.43, "r²SCAN+rVV10": -0.38, "optB88-vdW": -0.41, "BEEF-vdW": -0.32}, {"member": "R–SO₃H → RSO₃* + H*", "note": "One of the face's O has moved by 2.4 Å under the layer, and the values include that change of the face.", "rev-vdW-DF2": -1.13, "r²SCAN+rVV10": -1.09, "optB88-vdW": -1.13, "BEEF-vdW": -1.01}], "agreement": {"margin": 0.3, "all methods": {"on_each_member's_sign": {"agree": 6, "disagree": 0}, "on_each_pair's_order": {"agree": 9, "disagree": 0, "too_close_to_tell": 6}}, "r²SCAN+rVV10 against rev-vdW-DF2": {"on_each_member's_sign": {"agree": 6, "disagree": 0}, "on_each_pair's_order": {"agree": 9, "disagree": 0, "too_close_to_tell": 6}, "mean_difference": 0.05, "mean_absolute_difference_as_percent_of_the_mean_size": 5.2, "mean_absolute_difference_in_changes_between_members_as_percent_of_their_mean_size": 5.7}, "optB88-vdW against rev-vdW-DF2": {"on_each_member's_sign": {"agree": 6, "disagree": 0}, "on_each_pair's_order": {"agree": 9, "disagree": 0, "too_close_to_tell": 6}, "mean_difference": 0.00833, "mean_absolute_difference_as_percent_of_the_mean_size": 0.9, "mean_absolute_difference_in_changes_between_members_as_percent_of_their_mean_size": 2.3}, "BEEF-vdW against rev-vdW-DF2": {"on_each_member's_sign": {"agree": 6, "disagree": 0}, "on_each_pair's_order": {"agree": 9, "disagree": 0, "too_close_to_tell": 6}, "mean_difference": 0.0967, "mean_absolute_difference_as_percent_of_the_mean_size": 10.0, "mean_absolute_difference_in_changes_between_members_as_percent_of_their_mean_size": 12.8}}}]}